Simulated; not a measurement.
{"material": "Fd-3m Si(110) on R-3m KPrO₂(10-14)", "family": "junctions of semiconductors and insulators", "design": {"substrate": "KPrO2", "film": "Si", "fit": 1}, "method": "One abrupt interface between two stoichiometric slabs in vacuum, at 0 K, with the film strained to the substrate. Indices are on the axes of each space group's standard setting. Each crystal was relaxed beforehand in r²SCAN+rVV10 in VASP. The learned potential PET-MAD ranked its faces and endings, and with D3 chose the arrangement, and but for magnetic metals and some other magnets set the film's thinning and inner displacements and each slab's far face, which DFT holds as they are. r²SCAN+rVV10 in our DFT code (PAW, 480 eV, dipole correction) relaxed up to 6 Å on each side of the interface, and the same atoms of each slab alone, for up to three pairs of endings. The values are those of the pair with the highest work of separation less the cost of its two cuts, which is the potential's less what the bare slabs gain in DFT. Band edges are those of the unstrained bulk crystals in HSE06, plus any spin–orbit shift from r²SCAN in VASP, lined up by the atoms' potentials in each slab's middle, and followed to the interface along any field there.", "check_against_measurements": {"summary": "The valence offsets were compared with published measurements on 103 pairs, whatever face was measured, and the conduction offsets on 40, many of them derived from measured gaps. They were 0.91 and 0.93 eV off (root mean square). Half of the valence offsets were within 0.38 eV, but 19 missed by over 1 eV, and the worst by 3.9 eV. Sorted afterwards, those with a face that is said to be made neutral by a partly filled plane, or with a warning of a field, did no better than predicting no change, and those with a gap of over 6 eV were about 1.2 eV off. The work and the dipole are unchecked. About a fifth of the library was added after this comparison: most of its magnets, ordered alloys and semimetals, every crystal of over 24 atoms, and those with Pr, Nd or a noble gas.", "properties": {"valence offset": {"bar": "missed, with a mean error in a change of 0.92 eV, against a bar of 0.35 and 1.76 for predicting no change", "least_change_taken_as_resolved": "0.95 eV"}, "conduction offset": {"bar": "missed, with a mean error in a change of 0.70 eV, against a bar of 0.35 and 1.42 for predicting no change", "least_change_taken_as_resolved": "0.95 eV"}}}, "known_limit": "Our DFT code often warns that a k-mesh, which is shifted off Γ, lacks the crystal's symmetry. For 107 bulk crystals with that warning, the HSE06 gaps were within 0.1 eV of VASP's. Its effect on the slabs is untested.", "warnings": ["The 4f electrons of Pr are held in the core, as for a trivalent atom, by pslibrary's PAW files with an added f projector that was set by agreement with VASP.", "In real KPrO₂, 4f levels can lie inside this gap, which may then be narrower by over 1 eV, with a higher valence edge, and neither code has them.", "Nothing tests how far the two crystals would react in time, or whether this interface could be grown. Other faces, endings or oxygen contents can give very different values."], "caution": "Some of these results are doubtful; see the notes after them.", "substrate": {"formula": "KPrO2", "space_group": "R-3m", "lattice_lengths_A": [3.647, 3.647, 18.618], "face": "(10-14)", "cells_in_the_ending": 1, "outer_planes_before_relaxing": "KPrO, O at 0.4 Å, KPrO at 2.7 Å, O at 3.0 Å", "on_the_relaxed_bare_face": "each element's outermost atom lies at a depth of 0.0 Å for K, 0.1 Å for O and 0.2 Å for Pr", "hse06_gap_eV": 5.02, "r2scan_rvv10_gap_without_spin_orbit_coupling_eV": 4.01, "spin_orbit_coupling_included": true, "bare_ionisation_energy_eV": 4.92, "bare_electron_affinity_eV": -0.1}, "film": {"formula": "Si", "space_group": "Fd-3m", "lattice_lengths_A": [5.431, 5.431, 5.431], "face": "(110)", "cells_in_the_ending": 1, "outer_planes_before_relaxing": "Si₂, Si₂ at 1.9 Å", "note": "The lattice lengths are the unstrained crystal's, and the bare levels the strained film's.", "hse06_gap_eV": 1.12, "r2scan_rvv10_gap_without_spin_orbit_coupling_eV": 0.72, "spin_orbit_coupling_included": false, "bare_ionisation_energy_eV": 5.46, "bare_electron_affinity_eV": 4.35}, "fit": "4 cells of Si(110) on 3 of KPrO₂(10-14), with [1-10] along [20-2-1], in 82.1 Å² and 188 atoms; the film is strained by +0.7% and −2.4% in the plane and +0.3% along its normal", "values": {"valence_offset_eV": 1.77, "conduction_offset_eV": -2.14, "work_of_separation_J_per_m2": 0.96, "shortest_distance_across_A": 1.62, "interface_dipole_eV": 2.31, "alignment": "straddling (type I), with the lower conduction edge in Si and the higher valence edge in Si"}, "standard_errors": {}, "definitions": {"valence_offset_eV": "The film's valence edge less the substrate's.", "conduction_offset_eV": "The film's conduction edge less the substrate's.", "work_of_separation_J_per_m2": "The energy to part the interface into two relaxed slabs, with the film still strained.", "shortest_distance_across_A": "The shortest distance between an atom of the substrate and one of the film.", "interface_dipole_eV": "How far joining raises the film's levels against the substrate's, from where a common vacuum level puts them."}, "search": ["the learned potential PET-MAD, with D3's dispersion, relaxed 32 placings, and has a work of separation of 0.97 J/m² for this one", "KPrO₂ ends, before relaxing and in one cell of its face, in KPrO, O at 0.4 Å, KPrO at 2.7 Å, O at 3.0 Å", "Si ends, before relaxing and in one cell of its face, in Si₂, Si₂ at 1.9 Å", "the far face of Si, away from the interface, is capped with hydrogen, which the count of atoms includes", "the potential has no spin, and was given La in place of Pr"], "other_endings": [], "bonding": "shortest distance across 1.62 Å (Si–O, the film's atom first); contacts within 1.17 times their covalent radii and 0.7 Å of both atoms' shortest: Si–O 1.2 per nm² at 1.62 Å, Si–K 2.4 per nm² at 3.31–3.42 Å, Si–Pr 3.7 per nm² at 3.34–3.49 Å", "structure": {"cell_A": [[0.0, 7.5, 0.0], [-10.941, 0.0, 0.0], [0.0, 0.0, 56.0]], "symbols": "O K Pr O O K Pr O O K Pr O O K Pr O O K Pr O O K Pr O O K Pr O O K Pr O O K Pr O O K Pr O O K Pr O O K Pr O O K Pr O O K Pr O O K Pr O O K Pr O O K Pr O O K Pr O O K Pr O O K Pr O O K Pr O Si Si Si Si Si Si Si Si Si Si Si Si Si Si Si Si Si Si Si Si Si Si Si Si H H Si Si Si Si Si Si Si Si Si Si Si Si Si Si Si Si Si Si Si Si Si Si Si Si H H Si Si Si Si Si Si Si Si Si Si Si Si Si Si Si Si Si Si Si Si Si Si Si Si H H Si Si Si Si Si Si Si Si Si Si Si Si Si Si Si Si Si Si Si Si Si Si Si Si H H", "substrate_atoms": 84, "positions_from_the_learned_potential_A": [[-5.47, 6.49, 7.35], [-3.64, 4.32, 7.24], [-3.65, 0.46, 7.42], [-5.47, 2.13, 7.61], [-3.65, 0.75, 9.77], [-5.47, 6.09, 10.03], [-5.47, 2.38, 9.98], [-3.65, 3.95, 10.22], [-5.47, 2.56, 12.47], [-3.65, 0.41, 12.66], [-3.65, 4.16, 12.66], [-5.47, 5.75, 12.85], [-3.65, 4.33, 15.08], [-5.47, 2.18, 15.27], [-5.47, 5.93, 15.27], [-3.65, 0.03, 15.46], [-5.47, 6.11, 17.7], [-3.65, 3.95, 17.89], [-3.65, 0.2, 17.89], [-5.47, 1.8, 18.08], [-3.65, 0.4, 20.29], [-5.47, 5.77, 20.53], [-5.47, 2.0, 20.54], [-3.65, 3.64, 20.76], [-5.45, 2.25, 22.92], [-7.24, 0.04, 23.18], [-7.32, 3.89, 23.2], [-5.46, 5.36, 23.17], [-1.83, 6.49, 7.35], [-10.94, 4.32, 7.24], [-0.0, 0.46, 7.42], [-1.82, 2.13, 7.61], [-10.94, 0.75, 9.77], [-1.82, 6.09, 10.03], [-1.83, 2.38, 9.98], [-0.0, 3.95, 10.22], [-1.82, 2.56, 12.47], [-0.0, 0.41, 12.66], [-0.0, 4.16, 12.66], [-1.82, 5.75, 12.85], [-0.0, 4.33, 15.08], [-1.82, 2.18, 15.27], [-1.82, 5.93, 15.27], [-0.0, 0.03, 15.46], [-1.82, 6.11, 17.7], [-0.0, 3.95, 17.89], [-0.0, 0.2, 17.89], [-1.82, 1.8, 18.08], [-0.0, 0.38, 20.29], [-1.78, 5.78, 20.64], [-1.82, 1.99, 20.6], [-0.01, 3.56, 20.88], [-1.88, 2.33, 22.9], [-3.75, 0.28, 23.84], [-3.76, 3.82, 23.16], [-1.71, 5.46, 23.98], [-9.12, 6.49, 7.35], [-7.29, 4.32, 7.24], [-7.3, 0.46, 7.42], [-9.12, 2.13, 7.61], [-7.29, 0.75, 9.77], [-9.12, 6.09, 10.03], [-9.12, 2.38, 9.98], [-7.29, 3.95, 10.22], [-9.12, 2.56, 12.47], [-7.29, 0.41, 12.66], [-7.29, 4.16, 12.66], [-9.12, 5.75, 12.85], [-7.29, 4.33, 15.08], [-9.12, 2.18, 15.27], [-9.12, 5.93, 15.27], [-7.29, 0.03, 15.46], [-9.12, 6.11, 17.7], [-7.29, 3.95, 17.89], [-7.29, 0.2, 17.89], [-9.12, 1.8, 18.08], [-7.28, 0.4, 20.3], [-9.16, 5.72, 20.53], [-9.13, 2.0, 20.55], [-7.29, 3.58, 20.76], [-9.08, 2.15, 22.89], [-10.64, 7.41, 23.65], [-10.81, 3.57, 23.39], [-9.2, 5.2, 23.07], [-4.01, 0.18, 47.54], [-5.37, 2.05, 47.54], [-1.26, 2.05, 45.64], [-2.64, 0.17, 45.64], [-3.99, 0.17, 43.72], [-5.38, 2.04, 43.72], [-1.26, 2.04, 41.8], [-2.64, 0.17, 41.8], [-3.99, 0.17, 39.87], [-5.38, 2.04, 39.87], [-1.26, 2.04, 37.94], [-2.64, 0.17, 37.94], [-3.99, 0.17, 36.02], [-5.38, 2.04, 36.02], [-1.26, 2.04, 34.09], [-2.64, 0.17, 34.09], [-3.99, 0.17, 32.16], [-5.38, 2.04, 32.16], [-1.25, 2.04, 30.24], [-2.63, 0.16, 30.29], [-3.86, 0.03, 28.3], [-5.28, 1.93, 28.31], [-0.97, 1.86, 26.21], [-1.89, 7.26, 26.9], [-3.14, 0.18, 48.76], [-6.24, 2.05, 48.76], [-9.48, 0.18, 47.54], [-10.84, 2.05, 47.54], [-6.73, 2.05, 45.64], [-8.11, 0.17, 45.64], [-9.46, 0.17, 43.72], [-10.85, 2.04, 43.72], [-6.73, 2.04, 41.8], [-8.11, 0.17, 41.8], [-9.46, 0.17, 39.87], [-10.85, 2.04, 39.87], [-6.73, 2.04, 37.94], [-8.11, 0.17, 37.94], [-9.46, 0.17, 36.02], [-10.85, 2.04, 36.02], [-6.73, 2.04, 34.09], [-8.11, 0.17, 34.09], [-9.46, 0.17, 32.16], [-10.85, 2.04, 32.16], [-6.73, 2.05, 30.21], [-8.09, 0.16, 30.25], [-9.45, 0.28, 28.35], [-10.88, 2.12, 28.29], [-7.05, 1.98, 26.8], [-8.3, 0.12, 26.26], [-8.61, 0.18, 48.76], [-0.76, 2.05, 48.76], [-4.01, 3.93, 47.54], [-5.37, 5.8, 47.54], [-1.26, 5.8, 45.64], [-2.64, 3.92, 45.64], [-3.99, 3.92, 43.72], [-5.38, 5.79, 43.72], [-1.26, 5.79, 41.8], [-2.64, 3.92, 41.8], [-3.99, 3.92, 39.87], [-5.38, 5.79, 39.87], [-1.26, 5.79, 37.94], [-2.64, 3.92, 37.94], [-3.99, 3.92, 36.02], [-5.38, 5.79, 36.02], [-1.26, 5.79, 34.09], [-2.64, 3.92, 34.09], [-3.99, 3.92, 32.16], [-5.38, 5.79, 32.16], [-1.27, 5.8, 30.26], [-2.63, 3.9, 30.25], [-3.92, 3.82, 28.3], [-5.31, 5.7, 28.29], [-1.99, 5.36, 25.58], [-2.84, 3.36, 26.28], [-3.14, 3.93, 48.76], [-6.24, 5.8, 48.76], [-9.48, 3.93, 47.54], [-10.84, 5.8, 47.54], [-6.73, 5.8, 45.64], [-8.11, 3.92, 45.64], [-9.46, 3.92, 43.72], [-10.85, 5.79, 43.72], [-6.73, 5.79, 41.8], [-8.11, 3.92, 41.8], [-9.46, 3.92, 39.87], [-10.85, 5.79, 39.87], [-6.73, 5.79, 37.94], [-8.11, 3.92, 37.94], [-9.46, 3.92, 36.02], [-10.85, 5.79, 36.02], [-6.73, 5.79, 34.09], [-8.11, 3.92, 34.09], [-9.46, 3.92, 32.16], [-10.85, 5.79, 32.16], [-6.71, 5.77, 30.22], [-8.18, 3.95, 30.16], [-9.63, 4.09, 28.23], [-0.1, 6.05, 28.25], [-7.05, 5.75, 26.74], [-8.29, 3.86, 26.28], [-8.61, 3.93, 48.76], [-0.76, 5.8, 48.76]], "relaxed_positions_A": [[-5.47, 6.49, 7.35], [-3.64, 4.32, 7.24], [-3.65, 0.46, 7.42], [-5.47, 2.13, 7.61], [-3.65, 0.75, 9.77], [-5.47, 6.09, 10.03], [-5.47, 2.38, 9.98], [-3.65, 3.95, 10.22], [-5.47, 2.56, 12.47], [-3.65, 0.41, 12.66], [-3.65, 4.16, 12.66], [-5.47, 5.75, 12.85], [-3.65, 4.33, 15.08], [-5.47, 2.18, 15.27], [-5.47, 5.93, 15.27], [-3.65, 0.03, 15.46], [-5.47, 6.11, 17.7], [-3.65, 3.95, 17.89], [-3.65, 0.2, 17.89], [-5.47, 1.8, 18.08], [-3.65, 0.37, 20.32], [-5.47, 5.74, 20.49], [-5.48, 1.95, 20.5], [-3.65, 3.61, 20.75], [-5.46, 2.18, 22.91], [-7.24, 0.01, 23.16], [-7.32, 3.86, 23.07], [-5.46, 5.33, 23.12], [-1.83, 6.49, 7.35], [-10.94, 4.32, 7.24], [-0.0, 0.46, 7.42], [-1.82, 2.13, 7.61], [-10.94, 0.75, 9.77], [-1.82, 6.09, 10.03], [-1.83, 2.38, 9.98], [-0.0, 3.95, 10.22], [-1.82, 2.56, 12.47], [0.0, 0.41, 12.66], [0.0, 4.16, 12.66], [-1.82, 5.75, 12.85], [0.0, 4.33, 15.08], [-1.82, 2.18, 15.27], [-1.82, 5.93, 15.27], [0.0, 0.03, 15.46], [-1.82, 6.11, 17.7], [0.0, 3.95, 17.89], [0.0, 0.2, 17.89], [-1.82, 1.8, 18.08], [-0.01, 0.36, 20.31], [-1.79, 5.75, 20.56], [-1.82, 1.95, 20.56], [-0.01, 3.55, 20.85], [-1.9, 2.23, 22.87], [-3.73, 0.14, 23.52], [-3.78, 3.71, 23.09], [-1.73, 5.41, 23.88], [-9.12, 6.49, 7.35], [-7.29, 4.32, 7.24], [-7.3, 0.46, 7.42], [-9.12, 2.13, 7.61], [-7.29, 0.75, 9.77], [-9.12, 6.09, 10.03], [-9.12, 2.38, 9.98], [-7.29, 3.95, 10.22], [-9.12, 2.56, 12.47], [-7.29, 0.41, 12.66], [-7.29, 4.16, 12.66], [-9.12, 5.75, 12.85], [-7.29, 4.33, 15.08], [-9.12, 2.18, 15.27], [-9.12, 5.93, 15.27], [-7.29, 0.03, 15.46], [-9.12, 6.11, 17.7], [-7.29, 3.95, 17.89], [-7.29, 0.2, 17.89], [-9.12, 1.8, 18.08], [-7.29, 0.39, 20.31], [-9.16, 5.71, 20.49], [-9.12, 1.95, 20.51], [-7.29, 3.57, 20.73], [-9.07, 2.11, 22.88], [-10.66, 7.42, 23.5], [-10.82, 3.55, 23.23], [-9.2, 5.22, 23.04], [-4.0, 0.19, 47.5], [-5.37, 2.07, 47.5], [-1.26, 2.06, 45.6], [-2.64, 0.19, 45.6], [-3.99, 0.18, 43.68], [-5.38, 2.06, 43.68], [-1.26, 2.06, 41.76], [-2.64, 0.18, 41.76], [-3.99, 0.18, 39.83], [-5.38, 2.06, 39.83], [-1.26, 2.06, 37.91], [-2.64, 0.18, 37.91], [-3.99, 0.18, 35.98], [-5.38, 2.06, 35.98], [-1.26, 2.06, 34.05], [-2.64, 0.18, 34.05], [-3.99, 0.18, 32.13], [-5.38, 2.06, 32.13], [-1.23, 2.05, 30.2], [-2.62, 0.18, 30.26], [-3.78, 0.04, 28.24], [-5.18, 1.94, 28.26], [-0.93, 1.82, 26.07], [-1.85, 7.23, 26.81], [-3.14, 0.19, 48.72], [-6.23, 2.07, 48.72], [-9.48, 0.19, 47.5], [-10.84, 2.07, 47.5], [-6.73, 2.06, 45.6], [-8.11, 0.19, 45.6], [-9.46, 0.18, 43.68], [-10.85, 2.06, 43.68], [-6.73, 2.06, 41.76], [-8.11, 0.18, 41.76], [-9.46, 0.18, 39.83], [-10.85, 2.06, 39.83], [-6.73, 2.06, 37.91], [-8.11, 0.18, 37.91], [-9.46, 0.18, 35.98], [-10.85, 2.06, 35.98], [-6.73, 2.06, 34.05], [-8.11, 0.18, 34.05], [-9.46, 0.18, 32.13], [-10.85, 2.06, 32.13], [-6.74, 2.06, 30.14], [-8.1, 0.17, 30.2], [-9.5, 0.27, 28.33], [-10.92, 2.11, 28.21], [-7.05, 1.98, 26.92], [-8.26, 0.13, 26.31], [-8.61, 0.19, 48.72], [-0.76, 2.07, 48.72], [-4.0, 3.94, 47.5], [-5.37, 5.82, 47.5], [-1.26, 5.81, 45.6], [-2.64, 3.94, 45.6], [-3.99, 3.93, 43.68], [-5.38, 5.81, 43.68], [-1.26, 5.81, 41.76], [-2.64, 3.93, 41.76], [-3.99, 3.93, 39.83], [-5.38, 5.81, 39.83], [-1.26, 5.81, 37.91], [-2.64, 3.93, 37.91], [-3.99, 3.93, 35.98], [-5.38, 5.81, 35.98], [-1.26, 5.81, 34.05], [-2.64, 3.93, 34.05], [-3.99, 3.93, 32.13], [-5.38, 5.81, 32.13], [-1.26, 5.81, 30.24], [-2.62, 3.91, 30.23], [-3.84, 3.83, 28.25], [-5.21, 5.71, 28.27], [-2.03, 5.32, 25.47], [-2.75, 3.33, 26.25], [-3.14, 3.94, 48.72], [-6.23, 5.82, 48.72], [-9.48, 3.94, 47.5], [-10.84, 5.82, 47.5], [-6.73, 5.81, 45.6], [-8.11, 3.94, 45.6], [-9.46, 3.93, 43.68], [-10.85, 5.81, 43.68], [-6.73, 5.81, 41.76], [-8.11, 3.93, 41.76], [-9.46, 3.93, 39.83], [-10.85, 5.81, 39.83], [-6.73, 5.81, 37.91], [-8.11, 3.93, 37.91], [-9.46, 3.93, 35.98], [-10.85, 5.81, 35.98], [-6.73, 5.81, 34.05], [-8.11, 3.93, 34.05], [-9.46, 3.93, 32.13], [-10.85, 5.81, 32.13], [-6.71, 5.78, 30.16], [-8.21, 3.97, 30.1], [-9.7, 4.09, 28.18], [-0.14, 6.06, 28.2], [-7.04, 5.77, 26.88], [-8.22, 3.88, 26.33], [-8.61, 3.94, 48.72], [-0.76, 5.82, 48.72]], "largest_force_eV_per_A": 0.017}, "notes_on_the_results": {"warnings": ["Alone, the slab of Si has states deep in its gap, as a face that isn't fully reconstructed does. Its bare levels, the dipole and the work may therefore be far from a real surface's, and so may the line-up where the crystals hardly bond.", "The joined cell has rearranged, moving an atom of Si in Si by 1.3 Å, and another search could end elsewhere."]}, "run_times": ["structure search with the learned potential PET-MAD and D3 (188 atoms): 327 s on 16 vCPUs (AMD EPYC).", "r²SCAN+rVV10 potentials and edges of a bulk crystal in our DFT code, 2 runs (2 to 4 atoms): 5 to 7 s each on 16 vCPUs (AMD EPYC, Intel Xeon).", "HSE06 band edges of a bulk crystal in our DFT code (4 atoms): 38 s on 16 vCPUs (AMD EPYC).", "HSE06 band edges of a bulk crystal in our DFT code (2 atoms): 6 s on 16 vCPUs (Intel Xeon).", "r²SCAN+rVV10 relaxation of a slab in our DFT code, 3 runs (84 to 188 atoms): 58 to 816 s each on 16 vCPUs (AMD EPYC, Intel Xeon).", "r²SCAN+rVV10 single point of a slab in our DFT code, 3 runs (84 to 188 atoms): 36 to 266 s each on 16 vCPUs (AMD EPYC, Intel Xeon)."]}